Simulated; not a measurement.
{"formula": "SbAt3Cl8", "space_group": "P-1", "property": "Bader charges", "method": {"name": "r²SCAN+rVV10, with Bader's analysis of the density", "program": "our DFT code", "known_error": "In our tests on over 100 crystals, our DFT code's and VASP's mean charges of an element differed by 0.01 e in the median, and by about 0.3 e at most, in perchlorates, where our DFT code's match a calculation with all the electrons."}, "notes": ["Sites are numbered by element in the order of the structure's list, and are given only where an element's atoms differ by 0.05 e or more.", "A Bader charge is not an oxidation state: in a salt it's usually smaller, and in an alloy it also counts how the atoms share the space.", "Our own script averages the atoms' charges, and gives any maximum of the density on a bond between two like atoms of a non-metal or metalloid to those atoms.", "The values leave out spin–orbit coupling.", "The remaining notes are on the crystal's structure and ground state.", "Nearly all the compounds of At from which the hull is built are copies of like elements' compounds, so a missing competing phase is likelier than usual.", "Spin–orbit coupling, left out unless a result names it, is strong in At. In our r²SCAN tests it raised four astatides' formation energies by 0.2 eV per At atom, lowered KAtF₄'s by as much, and narrowed the astatides' gaps by up to 0.9 eV.", "The ground state's two gaps alone don't show whether spin–orbit coupling has inverted the bands.", "With spin–orbit coupling a gap in r²SCAN+rVV10 is usually too narrow, unless the bands are inverted, so it needn't be nearer the real one than the gap without."], "caution": "The crystal's structure or ground state is in some doubt; see the notes after the results.", "values": {"mean_charges_e": {"Sb": 2.32, "At": 0.53, "Cl": -0.49}, "charges_of_unlike_sites_e": {"At1": 0.17, "At2": 0.72, "Cl1": -0.51, "Cl2": -0.5, "Cl3": -0.52, "Cl4": -0.43}, "mean_basin_volumes_Å3": {"Sb": 12.5, "At": 40.3, "Cl": 30.6}}, "structure": {"cell": {"a": 7.101, "b": 7.053, "c": 7.784, "alpha": 86.91, "beta": 97.64, "gamma": 96.15}, "sites": [["Sb", "1a", 0, 0, 0], ["At", "1g", 0, 0.5, 0.5], ["At", "2i", 0.3477, 0.7332, 0.6878], ["Cl", "2i", 0.1156, 0.0373, 0.2957], ["Cl", "2i", 0.1773, 0.7162, 1.0008], ["Cl", "2i", 0.2703, 0.2013, 0.924], ["Cl", "2i", 0.4891, 0.2498, 0.574]], "relaxed_in": "r²SCAN+rVV10", "starting_structure": "a guess, made by putting other elements into another crystal's structure, with its cell estimated from like compounds, by learned potentials and a fit to DFT's volumes"}, "ground_state": {"method": "r²SCAN+rVV10", "program": "our DFT code", "energy_above_hull_meV_per_atom": 5, "magnetic_order": "none"}, "notes_on_the_results": {"notes": ["The remaining notes are on the crystal's structure and ground state.", "At its size, the gap in r²SCAN+rVV10 is typically 20 to 40% too narrow, by our tests, and can be under half the real one."]}, "run_times": {"this_property": ["Our DFT code, r²SCAN+rVV10 single point with Bader charges (12 atoms, 120 k-points): 17 s on 16 vCPUs (Intel Xeon)."]}}